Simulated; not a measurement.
{"material": "R-3 Ba₂BiSbO₆(10-14) on F-43m AlSb(110)", "family": "junctions of semiconductors and insulators", "design": {"substrate": "AlSb", "film": "Ba2BiSbO6", "fit": 1}, "method": "One abrupt interface between two stoichiometric slabs in vacuum, at 0 K, with the film strained to the substrate. Indices are on the axes of each space group's standard setting. Each crystal was relaxed beforehand in r²SCAN+rVV10 in VASP. The learned potential PET-MAD ranked its faces and endings, and with D3 chose the arrangement, and but for magnetic metals and some other magnets set the film's thinning and inner displacements and each slab's far face, which DFT holds as they are. r²SCAN+rVV10 in our DFT code (PAW, 480 eV, dipole correction) relaxed up to 6 Å on each side of the interface, and the same atoms of each slab alone, for up to three pairs of endings. The values are those of the pair with the highest work of separation less the cost of its two cuts, which is the potential's less what the bare slabs gain in DFT. Band edges are those of the unstrained bulk crystals in HSE06, plus any spin–orbit shift, lined up by the atoms' potentials in each slab's middle, and followed to the interface along any field there. The spin–orbit shifts of Ba₂BiSbO₆ are HSE06's own, on that build. They're how far the whole zone's edges move, against the mean potential, when the coupling is turned on. The spin–orbit shifts of AlSb are from r²SCAN in VASP.", "check_against_measurements": {"summary": "The valence offsets were compared with published measurements on 103 pairs, whatever face was measured, and the conduction offsets on 40, many of them derived from measured gaps. They were 0.91 and 0.93 eV off (root mean square). Half of the valence offsets were within 0.38 eV, but 19 missed by over 1 eV, and the worst by 3.9 eV. Sorted afterwards, those with a face that is said to be made neutral by a partly filled plane, or with a warning of a field, did no better than predicting no change, and those with a gap of over 6 eV were about 1.2 eV off. The work and the dipole are unchecked. About a fifth of the library was added after this comparison: most of its magnets, ordered alloys and semimetals, every crystal of over 24 atoms, and those with Pr, Nd or a noble gas.", "properties": {"valence offset": {"bar": "missed, with a mean error in a change of 0.92 eV, against a bar of 0.35 and 1.76 for predicting no change", "least_change_taken_as_resolved": "0.95 eV"}, "conduction offset": {"bar": "missed, with a mean error in a change of 0.70 eV, against a bar of 0.35 and 1.42 for predicting no change", "least_change_taken_as_resolved": "0.95 eV"}}}, "known_limit": "Our DFT code often warns that a k-mesh, which is shifted off Γ, lacks the crystal's symmetry. For 107 bulk crystals with that warning, the HSE06 gaps were within 0.1 eV of VASP's. Its effect on the slabs is untested.", "warnings": ["Nothing tests how far the two crystals would react in time, or whether this interface could be grown. Other faces, endings or oxygen contents can give very different values."], "caution": "Some of these results are doubtful; see the notes after them.", "substrate": {"formula": "AlSb", "space_group": "F-43m", "lattice_lengths_A": [6.165, 6.165, 6.165], "face": "(110)", "cells_in_the_ending": 1, "outer_planes_before_relaxing": "AlSb, AlSb at 2.2 Å", "on_the_relaxed_bare_face": "each element's outermost atom lies at a depth of 0.0 Å for Sb and 0.8 Å for Al", "hse06_gap_eV": 1.55, "r2scan_rvv10_gap_without_spin_orbit_coupling_eV": 1.45, "spin_orbit_coupling_included": true, "bare_ionisation_energy_eV": 5.07, "bare_electron_affinity_eV": 3.52}, "film": {"formula": "Ba2BiSbO6", "space_group": "R-3", "lattice_lengths_A": [6.066, 6.066, 14.669], "face": "(10-14)", "cells_in_the_ending": 1, "outer_planes_before_relaxing": "O₂, Ba₂BiSbO₂ at 1.7 Å (the cut goes through a plane of O₃, and leaves it partly filled, with O₂)", "on_the_relaxed_bare_face": "each element's outermost atom lies at a depth of 0.0 Å for O, 0.8 Å for Bi, 1.1 Å for Ba and 1.2 Å for Sb", "note": "The lattice lengths are the unstrained crystal's, and the bare levels the strained film's.", "hse06_gap_eV": 2.59, "r2scan_rvv10_gap_without_spin_orbit_coupling_eV": 2.34, "spin_orbit_coupling_included": true, "bare_ionisation_energy_eV": 5.69, "bare_electron_affinity_eV": 3.09}, "fit": "1 cell of Ba₂BiSbO₆(10-14) on 2 of AlSb(110), with [1-210] along [001], in 53.8 Å² and 104 atoms; the film is strained by +2.1% and +1.6% in the plane and −1.4% along its normal", "values": {"valence_offset_eV": -1.13, "conduction_offset_eV": -0.08, "work_of_separation_J_per_m2": 1.38, "shortest_distance_across_A": 1.71, "interface_dipole_eV": -0.51, "alignment": "between types I and II, as the two conduction edges are nearly level"}, "standard_errors": {"work_of_separation_J_per_m2": 0.06, "valence_offset_eV": 0.26, "conduction_offset_eV": 0.26, "interface_dipole_eV": 0.22, "shortest_distance_across_A": 0.01}, "definitions": {"valence_offset_eV": "The film's valence edge less the substrate's.", "conduction_offset_eV": "The film's conduction edge less the substrate's.", "work_of_separation_J_per_m2": "The energy to part the interface into two relaxed slabs, with the film still strained.", "shortest_distance_across_A": "The shortest distance between an atom of the substrate and one of the film.", "interface_dipole_eV": "How far joining raises the film's levels against the substrate's, from where a common vacuum level puts them.", "standard_errors": "Rough allowances for tied endings, a field in a slab, charge in r²SCAN's bands or a semimetal's gap on the k-mesh. They aren't statistical, and leave out the method's own error."}, "search": ["the learned potential PET-MAD, with D3's dispersion, relaxed 32 placings of 2 pairs of endings, and has a work of separation of 1.40 J/m² for this one", "AlSb ends, before relaxing and in one cell of its face, in AlSb, AlSb at 2.2 Å", "Ba₂BiSbO₆ ends, before relaxing and in one cell of its face, in O₂, Ba₂BiSbO₂ at 1.7 Å (the cut goes through a plane of O₃, and leaves it partly filled, with O₂)"], "other_endings": ["in the same DFT with Ba₂BiSbO₆ ending in O₂, Ba₂BiSbO₂ at 1.5 Å, O₃ at 2.9 Å (the cut goes through a plane of O₄, and leaves it partly filled, with O₂), which ranks 0.03 J/m² behind: valence offset −0.60 eV, conduction offset +0.44 eV, dipole −0.08 eV and work of separation 1.26 J/m², with a bare ionisation energy of 5.59 eV for Ba₂BiSbO₆ and O–Al nearest across (its joined cell's furthest atom, of O, moved 2.19 Å; less sure, for next to no gap in the joined cell, a rearranged joined cell and the start of a reaction or of mixing)", "another pair of endings ties with the first, in this ranking or in the potential's alone, so its values could have come first"], "bonding": "shortest distance across 1.71 Å (O–Al, the film's atom first); contacts within 1.17 times their covalent radii and 0.7 Å of both atoms' shortest: O–Al 3.7 per nm² at 1.71–1.75 Å, O–Sb 1.9 per nm² at 2.11 Å, Ba–Sb 1.9 per nm² at 3.52 Å", "structure": {"cell_A": [[0.0, 6.165, 0.0], [-8.719, 0.0, 0.0], [0.0, 0.0, 56.0]], "symbols": "Al Sb Al Sb Al Sb Al Sb Al Sb Al Sb Al Sb Al Sb Al Sb Al Sb Al Sb Al Sb Al Sb Al Sb Al Sb Al Sb Al Sb Al Sb Al Sb Al Sb Al Sb Al Sb O O O Ba Bi Sb Ba O O O O O O Ba Bi Sb Ba O O O O O O Ba Bi Sb Ba O O O O O O Ba Bi Sb Ba O O O O O O Ba Bi Sb Ba O O O O O O Ba Bi Sb Ba O O O", "substrate_atoms": 44, "positions_from_the_learned_potential_A": [[-4.37, 0.49, 8.28], [-2.18, 1.73, 7.47], [-2.18, 3.06, 9.8], [-4.36, 4.61, 9.94], [-4.36, 0.02, 12.1], [-2.18, 1.57, 12.05], [-2.18, 3.08, 14.26], [-4.36, 4.62, 14.26], [-4.36, 0.0, 16.44], [-2.18, 1.54, 16.44], [-2.18, 3.08, 18.62], [-4.36, 4.62, 18.62], [-4.36, 0.0, 20.8], [-2.18, 1.54, 20.8], [-2.18, 3.08, 22.98], [-4.36, 4.62, 22.98], [-4.36, 0.01, 25.13], [-2.17, 1.54, 25.15], [-2.18, 3.08, 27.32], [-4.4, 4.61, 27.28], [-4.32, 0.27, 29.18], [-2.25, 1.78, 29.6], [-0.01, 0.49, 8.28], [-6.54, 1.73, 7.47], [-6.54, 3.06, 9.8], [-8.72, 4.61, 9.94], [-0.0, 0.02, 12.1], [-6.54, 1.57, 12.05], [-6.54, 3.08, 14.26], [-8.72, 4.62, 14.26], [0.0, 0.0, 16.44], [-6.54, 1.54, 16.44], [-6.54, 3.08, 18.62], [0.0, 4.62, 18.62], [-8.72, 0.0, 20.8], [-6.54, 1.54, 20.8], [-6.54, 3.08, 22.98], [-8.72, 4.62, 22.98], [-0.01, 6.13, 25.19], [-6.55, 1.52, 25.13], [-6.57, 3.06, 27.29], [-0.02, 4.62, 27.41], [-0.21, 0.03, 29.59], [-7.02, 1.91, 29.61], [-4.63, 4.14, 48.53], [-0.32, 1.75, 48.51], [-6.97, 0.26, 47.28], [-6.77, 3.06, 47.48], [-4.61, 6.0, 47.71], [-0.27, 0.28, 47.31], [-2.42, 3.15, 47.48], [-2.27, 0.0, 47.3], [-0.35, 1.35, 45.68], [-4.73, 5.07, 45.79], [-0.17, 4.57, 46.71], [-4.44, 2.1, 45.82], [-2.57, 3.73, 44.42], [-2.6, 0.37, 44.49], [-0.25, 3.37, 44.44], [-4.59, 3.5, 44.47], [-6.72, 0.38, 44.48], [-6.62, 3.24, 44.48], [-4.84, 5.04, 43.21], [-0.43, 1.63, 43.04], [-4.41, 2.24, 42.89], [-8.71, 5.0, 42.72], [-6.94, 0.69, 41.49], [-6.74, 3.47, 41.5], [-4.58, 0.39, 41.48], [-0.22, 0.39, 41.48], [-2.42, 3.48, 41.47], [-2.23, 0.1, 41.47], [-0.44, 1.95, 40.25], [-4.75, 4.71, 40.08], [-0.01, 5.32, 39.93], [-4.32, 1.92, 39.76], [-2.54, 3.77, 38.53], [-2.35, 0.39, 38.53], [-0.18, 3.48, 38.52], [-4.54, 3.48, 38.52], [-6.75, 0.4, 38.5], [-6.55, 3.18, 38.5], [-4.76, 5.04, 37.28], [-0.36, 1.63, 37.11], [-4.34, 2.24, 36.96], [-8.64, 5.0, 36.79], [-6.86, 0.67, 35.58], [-6.7, 3.51, 35.54], [-4.52, 0.42, 35.6], [-0.15, 0.37, 35.56], [-2.27, 3.45, 35.51], [-2.15, 0.07, 35.57], [-0.35, 1.79, 34.19], [-4.69, 5.04, 33.87], [-8.61, 5.13, 34.06], [-4.23, 2.01, 33.81], [-2.28, 3.94, 32.92], [-2.28, 0.37, 32.8], [-0.21, 3.67, 32.41], [-4.59, 3.52, 32.56], [-6.76, 0.5, 32.76], [-6.56, 3.22, 32.93], [-5.57, 0.54, 30.31], [-0.13, 5.56, 31.21]], "relaxed_positions_A": [[-4.37, 0.49, 8.28], [-2.18, 1.73, 7.47], [-2.18, 3.06, 9.8], [-4.36, 4.61, 9.94], [-4.36, 0.02, 12.1], [-2.18, 1.57, 12.05], [-2.18, 3.08, 14.26], [-4.36, 4.62, 14.26], [-4.36, 0.0, 16.44], [-2.18, 1.54, 16.44], [-2.18, 3.08, 18.62], [-4.36, 4.62, 18.62], [-4.36, 0.0, 20.8], [-2.18, 1.54, 20.8], [-2.18, 3.08, 22.98], [-4.36, 4.62, 22.98], [-4.36, 0.02, 25.13], [-2.18, 1.54, 25.15], [-2.17, 3.08, 27.32], [-4.39, 4.63, 27.3], [-4.31, 0.28, 29.22], [-2.24, 1.79, 29.61], [-0.01, 0.49, 8.28], [-6.54, 1.73, 7.47], [-6.54, 3.06, 9.8], [-8.72, 4.61, 9.94], [-0.0, 0.02, 12.1], [-6.54, 1.57, 12.05], [-6.54, 3.08, 14.26], [-8.72, 4.62, 14.26], [0.0, 0.0, 16.44], [-6.54, 1.54, 16.44], [-6.54, 3.08, 18.62], [0.0, 4.62, 18.62], [-8.72, 0.0, 20.8], [-6.54, 1.54, 20.8], [-6.54, 3.08, 22.98], [-8.72, 4.62, 22.98], [-0.01, 6.13, 25.2], [-6.55, 1.52, 25.12], [-6.55, 3.06, 27.29], [-0.01, 4.63, 27.43], [-0.18, 0.06, 29.6], [-7.01, 1.96, 29.64], [-4.62, 4.14, 48.54], [-0.32, 1.75, 48.53], [-6.96, 0.25, 47.3], [-6.76, 3.06, 47.5], [-4.61, 5.99, 47.72], [-0.26, 0.27, 47.33], [-2.41, 3.15, 47.49], [-2.27, -0.0, 47.31], [-0.35, 1.35, 45.7], [-4.72, 5.06, 45.81], [-0.16, 4.56, 46.73], [-4.44, 2.09, 45.83], [-2.57, 3.72, 44.44], [-2.6, 0.37, 44.51], [-0.25, 3.36, 44.46], [-4.59, 3.49, 44.49], [-6.72, 0.37, 44.49], [-6.61, 3.23, 44.49], [-4.83, 5.03, 43.23], [-0.43, 1.62, 43.05], [-4.41, 2.23, 42.91], [-8.71, 5.0, 42.74], [-6.93, 0.68, 41.51], [-6.74, 3.46, 41.51], [-4.58, 0.39, 41.5], [-0.22, 0.39, 41.5], [-2.42, 3.47, 41.48], [-2.22, 0.1, 41.48], [-0.44, 1.95, 40.26], [-4.75, 4.71, 40.09], [-0.01, 5.32, 39.94], [-4.31, 1.91, 39.77], [-2.53, 3.76, 38.54], [-2.34, 0.38, 38.55], [-0.18, 3.47, 38.53], [-4.54, 3.47, 38.53], [-6.74, 0.39, 38.52], [-6.54, 3.18, 38.52], [-4.76, 5.03, 37.3], [-0.35, 1.62, 37.13], [-4.33, 2.23, 36.98], [-8.63, 5.0, 36.81], [-6.86, 0.64, 35.6], [-6.7, 3.5, 35.55], [-4.52, 0.41, 35.61], [-0.15, 0.36, 35.58], [-2.26, 3.45, 35.51], [-2.15, 0.08, 35.59], [-0.33, 1.77, 34.22], [-4.67, 5.03, 33.91], [-8.64, 5.12, 34.07], [-4.27, 2.0, 33.83], [-2.28, 3.92, 32.93], [-2.27, 0.36, 32.83], [-0.21, 3.68, 32.4], [-4.59, 3.53, 32.58], [-6.76, 0.5, 32.78], [-6.58, 3.27, 32.96], [-5.58, 0.57, 30.33], [-0.12, 5.57, 31.23]], "largest_force_eV_per_A": 0.037}, "notes_on_the_results": {"warnings": ["Ba₂BiSbO₆'s bare levels, and so the dipole, are those of its partly filled plane, and may be far from a real surface's. So may the line-up, where the crystals hardly bond.", "The joined cell has rearranged, moving an atom of O in Ba₂BiSbO₆ by 2.2 Å, and another search could end elsewhere.", "The crystals have begun to react or mix, and the values include that. These atoms have lost at least half of their shortest bonds to their own crystal, and are bonded to the other: 1 O of Ba₂BiSbO₆ (from Sb to Al).", "The comparison with measurements had no search of the whole zone, and took every spin–orbit shift from r²SCAN, so it doesn't test how the edges of Ba₂BiSbO₆ are found here."]}, "run_times": ["structure search with the learned potential PET-MAD and D3 (104 atoms): 253 s on 16 vCPUs (AMD EPYC).", "r²SCAN+rVV10 potentials and edges of a bulk crystal in our DFT code, 2 runs (2 to 10 atoms): 5 to 8 s each on 16 vCPUs (AMD EPYC).", "HSE06 band edges of a bulk crystal in our DFT code, 2 runs (2 to 10 atoms): 11 to 15 s each on 16 vCPUs (AMD EPYC, Intel Xeon).", "r²SCAN+rVV10 relaxation of a slab in our DFT code, 5 runs (44 to 104 atoms): 44 to 538 s each on 16 vCPUs (Intel Xeon).", "r²SCAN+rVV10 single point of a slab in our DFT code, 5 runs (44 to 104 atoms): 39 to 379 s each on 16 vCPUs (Intel Xeon).", "HSE06 band edges of AlSb, at listed points and over the zone, in our DFT code (2 atoms): 10 s on 16 vCPUs (AMD EPYC).", "HSE06 band edges of Ba₂BiSbO₆, at listed points and over the zone, in our DFT code (10 atoms): 13 s on 16 vCPUs (AMD EPYC).", "HSE06 band edges of Ba₂BiSbO₆ over the zone, without and with spin–orbit coupling, each started from r²SCAN, in our DFT code (10 atoms): 150 s on 16 vCPUs (Intel Xeon)."]}